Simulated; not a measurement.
{"reaction": "Ru(CH3)Cp(CO) + CH3OH → RuH(CH3O)(CH3)Cp(CO)", "what": "Oxidative addition in the gas: the metal inserts into the O–H bond of CH3OH.", "abbreviations": {"Cp": "cyclopentadienyl, C5H5"}, "about": "One reaction of two uncharged molecules in the gas. The first is a precursor for atomic layer or chemical vapour deposition, a fragment of one or the product of its earlier exchanges, and the other a co-reactant, etchant, by-product or radical that it may meet. Such reactions run where doses overlap, and are only analogues of those on a surface. The reaction was listed by rule, so the same pair may react faster in another way, and its molecules may never have been made. Each is taken as a monomer, though some, such as BH3 and many of Al's, dimerise. Formulas show which atoms are joined, and no multiple bonds.", "method": {"program": "PySCF 2.15.1, in Gaussian basis sets with density fitting. Elements beyond Kr have scalar-relativistic core potentials, and lighter ones no relativity.", "search": "The learned potential OrbMol-v2 searched each molecule's shapes, conformers and spins. It sought the path from random guesses with the bonds half made, and by drawing the free molecules together, and followed each saddle down on both sides. Isomers of one complex are taken to interconvert freely.", "structures": "The lowest few forms of each molecule and the lowest path's saddles were relaxed in ωB97X-D3(BJ), in def2-TZVP with def2-SVP on C and H. So were that path's intermediates, and the reactants' complex and the deepest one where the potential binds them by over 34 kJ/mol, in one whole spin. That functional also gave the harmonic vibrations (by finite differences), the dipoles, the Mayer bond orders and the Hirshfeld charges, whose free atoms are spherical, spin-restricted Hartree–Fock ones.", "energies": "Single points on those structures in def2-TZVPD, with no counterpoise correction. ωB97M-V is the main method, and each molecule has the spin that is lowest in it. Open shells are unrestricted, and so is a singlet saddle, pair's complex or molecule with a partly filled d shell, where ωB97X-D3(BJ) finds that lower. Those states were tested for stability only in that functional, from which the others start. The d⁰ molecules of Cr, Ru and Os were tested too, unless a doubt says otherwise, but are taken as open shells only where all four functionals prefer that by 8 kJ/mol or more, since exact exchange favours it. Other singlet molecules are restricted and untested. r²SCAN has no exact exchange, and usually puts barriers too low. Spin–orbit coupling is left out, but for the levels of free O, OH and halogen atoms, which are from separate first-order PBE0 runs in our DFT code.", "thermal_terms": "Ideal gases at 1 bar, of rigid rotors with unscaled harmonic vibrations, each in one conformer. The entropy of modes under about 100 cm⁻¹ is damped by Grimme's formula. All the methods share these terms.", "rates": "Transition-state theory from the free reactants over each saddle, with Eckart's tunnelling. That is in series with their meeting, as hard spheres 5 Å across, and with the products' parting, by detailed balance with such a meeting (or for a single product, with its falling apart at kT/h). They're forward rates, in the limit of high pressure, with any complex in a steady state. An error of 10 kJ/mol changes one eightfold at 300 °C. The shared entropies' error can be tenfold too, and isn't in the spread."}, "known_errors": ["Against measurements on small molecules, ωB97M-V missed three of our five marks. Its reaction enthalpies are off by 7 kJ/mol on average (8%) in 27 cases with no transition metal, which passed, and by 20 (24%) in 14 with one, which missed. Its 16 rates of abstraction are off threefold on average, which passed. Its 12 other rates are off twentyfold, and their changes between like cases by 106%, which missed. The worst are its only two of transition metals: Ti(NMe2)4 with NH3 is ten million times too slow, for no known reason, and Fe(CO)4 with H2, which changes spin, 20,000 times too fast. Its 20 activation energies are off by 7 kJ/mol (42%), which missed. In that order CCSD(T), which lacks that Ti case, is off by 6%, 16%, elevenfold, eightfold and 21%. Four more cases have no calculated rate. Nearly all the rates are of silanes and germanes, and none is of Mo, W, Ru, Rh or Ir, nor of an exchange between centres, a silylation, an addition to an oxo or a transfer of O.", "In 47 random cases with a rate, most of them small, a separate search from other random starts gave one over ten times higher in 1 (2%), by 300,000 times, and over ten times lower in 2.", "DFT refines only the potential's lowest saddle for a stage, unless that fails. "], "molecules": {"Ru(CH3)Cp(CO)": {"spin": "singlet", "charges_e": ["Ru +0.32"], "dipole_D": 2.62, "symmetry_number": 1}, "CH3OH": {"spin": "singlet", "reacting_bonds": ["O–H 0.96 Å, order 0.98"], "charges_e": ["O -0.26"], "dipole_D": 1.78, "symmetry_number": 1}, "RuH(CH3O)(CH3)Cp(CO)": {"spin": "singlet", "reacting_bonds": ["Ru–O 2.03 Å, order 0.74", "Ru–H 1.56 Å, order 0.77"], "charges_e": ["Ru +0.44"], "dipole_D": 4.01, "symmetry_number": 1}}, "the_parted_bond_in_the_product": "O–H 3.29 Å, order 0.00", "reaction_enthalpy_at_298_K_kJ_mol": {"ωB97M-V": 6.2, "PW6B95-D3(BJ)": 9.6, "PBE0-D3(BJ)": 2.0, "r²SCAN-D4": -26.6, "range": "36.2 kJ/mol, 326% of their mean size", "signs": "differ"}, "of_which_zero_point_kJ_mol": 3.3, "reaction_entropy_at_298_K_J_mol_K": -180.3, "ωB97M-V_reaction_free_energy_at_1_bar_kJ_mol": {"100 °C": 73.8, "200 °C": 92.1, "300 °C": 110.2, "400 °C": 128.2}, "paths": [{"whole_spin": "singlet", "tries": 240, "path": "The lowest found. A lower one may exist.", "stages": [{"saddle_between": "the reactants' complex and the product, by descents on the potential, whose saddle is like this one", "imaginary_mode_cm-1": "973i", "enthalpy_over_the_free_reactants_at_298_K_kJ_mol": {"ωB97M-V": 36.5, "PW6B95-D3(BJ)": 37.2, "PBE0-D3(BJ)": 27.1, "r²SCAN-D4": -0.8, "range": "38.0 kJ/mol, 150% of their mean size", "signs": "too near zero to tell"}, "of_which_zero_point_kJ_mol": -0.3, "entropy_at_298_K_J_mol_K": -185.8, "parting": ["O–H 1.52 Å, order 0.21"], "forming": ["Ru–O 2.10 Å, order 0.56", "Ru–H 1.58 Å, order 0.66"], "charge_on_the_first_reactants_atoms_e": 0.22, "structure_Å": "Ru 0.00 0.00 0.00; C 2.10 0.18 -0.12; H 2.61 -0.70 -0.53; H 2.38 1.05 -0.75; H 2.45 0.35 0.91; C -1.72 1.09 -0.82; H -2.35 0.68 -1.60; C -0.52 1.86 -1.03; H -0.10 2.15 -1.99; C -0.03 2.25 0.26; H 0.87 2.83 0.45; C -0.89 1.71 1.24; H -0.75 1.77 2.32; C -1.94 0.99 0.58; H -2.76 0.47 1.07; C 0.22 -1.24 -1.35; O 0.35 -1.97 -2.22; C 1.19 -2.35 1.53; H 1.29 -2.82 2.52; H 0.68 -3.07 0.86; H 2.20 -2.17 1.13; O 0.45 -1.16 1.69; H -0.72 -1.21 0.71"}], "lowest_complexes_found": [{"what": "the reactants' complex", "enthalpy_over_the_free_reactants_at_298_K_kJ_mol": {"ωB97M-V": -77.4, "PW6B95-D3(BJ)": -69.4, "PBE0-D3(BJ)": -72.4, "r²SCAN-D4": -77.4, "range": "8.0 kJ/mol, 11% of their mean size", "signs": "agree"}, "entropy_at_298_K_J_mol_K": -169.1, "parting": ["O–H 0.97 Å, order 0.93"], "forming": ["Ru–O 2.18 Å, order 0.31", "Ru–H 2.57 Å, order 0.03"], "charge_on_the_first_reactants_atoms_e": -0.17}]}], "rates": {"°C": [100, 200, 300, 400], "log10_rate_constant_cm3_per_molecule_and_s": {"ωB97M-V": [-20.9, -19.8, -19.0, -18.4], "PW6B95-D3(BJ)": [-21.0, -19.9, -19.0, -18.4], "PBE0-D3(BJ)": [-19.6, -18.7, -18.1, -17.6], "r²SCAN-D4": [-15.9, -15.8, -15.6, -15.5], "range": [5.1, 4.1, 3.4, 2.9]}, "ωB97M-V_log10_chance_per_collision": [-11.6, -10.5, -9.7, -9.1], "ωB97M-V_limited_at_300_°C_by": "a saddle", "ωB97M-V_tunnelling_factor_at_the_highest_saddle": [1.9, 1.5, 1.3, 1.2]}, "doubts": ["A single product has to lose its energy in collisions, so at a reactor's low pressure the rate can be far lower, or the product may fall apart in another way.", "Some of these results are doubtful; see the notes after them."], "notes_on_the_results": {"doubts": ["The product's values are for its lowest isomer, whose new ligands are 133° apart. The path may end in a higher isomer that has them side by side, and no way between the two was sought."]}, "run_times": ["search over shapes, conformers and spins, with the learned potential OrbMol-v2, 3 runs (6 to 23 atoms): 12 to 186 s each on 4 vCPUs (AMD EPYC, Intel Xeon).", "ωB97X-D3(BJ) relaxations and vibrations, and single points in four functionals, in PySCF, 2 runs (17 to 23 atoms): 2,009 to 7,627 s each on 8 vCPUs (AMD EPYC).", "ωB97X-D3(BJ) relaxations and vibrations, and single points in four functionals, in PySCF (6 atoms): 31 s on 4 vCPUs (AMD EPYC).", "search for a reaction's path, with the learned potential OrbMol-v2, 3 runs (23 atoms): 495 to 927 s each on 16 vCPUs (AMD EPYC, Intel Xeon).", "ωB97X-D3(BJ) saddle search and vibrations, and single points in four functionals, in PySCF (23 atoms): 2,284 s on 8 vCPUs (Intel Xeon).", "ωB97X-D3(BJ) relaxation of a complex, its vibrations, and single points in four functionals, in PySCF (23 atoms): 3,386 s on 8 vCPUs (AMD EPYC)."]}